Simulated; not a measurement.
{"material": "F-43m ZnS(100) on R-3 La₄Ti₃O₁₂(10-14)", "family": "junctions of semiconductors and insulators", "design": {"substrate": "La4Ti3O12", "film": "ZnS", "fit": 1}, "method": "One abrupt interface between two stoichiometric slabs in vacuum, at 0 K, with the film strained to the substrate. Indices are on the axes of each space group's standard setting. Each crystal was relaxed beforehand in r²SCAN+rVV10 in VASP. The learned potential PET-MAD ranked its faces and endings, and with D3 chose the arrangement, and but for magnetic metals and some other magnets set the film's thinning and inner displacements and each slab's far face, which DFT holds as they are. r²SCAN+rVV10 in our DFT code (PAW, 480 eV, dipole correction) relaxed up to 6 Å on each side of the interface, and the same atoms of each slab alone, for up to three pairs of endings. The values are those of the pair with the highest work of separation less the cost of its two cuts, which is the potential's less what the bare slabs gain in DFT. Band edges are those of the unstrained bulk crystals in HSE06, plus any spin–orbit shift from r²SCAN in VASP, lined up by the atoms' potentials in each slab's middle, and followed to the interface along any field there.", "check_against_measurements": {"summary": "The valence offsets were compared with published measurements on 103 pairs, whatever face was measured, and the conduction offsets on 40, many of them derived from measured gaps. They were 0.91 and 0.93 eV off (root mean square). Half of the valence offsets were within 0.38 eV, but 19 missed by over 1 eV, and the worst by 3.9 eV. Sorted afterwards, those with a face that is said to be made neutral by a partly filled plane, or with a warning of a field, did no better than predicting no change, and those with a gap of over 6 eV were about 1.2 eV off. The work and the dipole are unchecked. About a fifth of the library was added after this comparison: most of its magnets, ordered alloys and semimetals, every crystal of over 24 atoms, and those with Pr, Nd or a noble gas.", "properties": {"valence offset": {"bar": "missed, with a mean error in a change of 0.92 eV, against a bar of 0.35 and 1.76 for predicting no change", "least_change_taken_as_resolved": "0.95 eV"}, "conduction offset": {"bar": "missed, with a mean error in a change of 0.70 eV, against a bar of 0.35 and 1.42 for predicting no change", "least_change_taken_as_resolved": "0.95 eV"}}}, "known_limit": "Our DFT code often warns that a k-mesh, which is shifted off Γ, lacks the crystal's symmetry. For 107 bulk crystals with that warning, the HSE06 gaps were within 0.1 eV of VASP's. Its effect on the slabs is untested.", "warnings": ["Nothing tests how far the two crystals would react in time, or whether this interface could be grown. Other faces, endings or oxygen contents can give very different values."], "caution": "Some of these results are doubtful; see the notes after them.", "substrate": {"formula": "La4Ti3O12", "space_group": "R-3", "lattice_lengths_A": [5.55, 5.55, 26.082], "face": "(10-14)", "cells_in_the_ending": 1, "outer_planes_before_relaxing": "LaO, O at 0.6 Å, TiO at 1.0 Å, LaO at 1.5 Å (the cut goes through a plane of La₂O₃, and leaves it partly filled, with LaO)", "on_the_relaxed_bare_face": "each element's outermost atom lies at a depth of 0.0 Å for O, 0.4 Å for La and 1.6 Å for Ti", "hse06_gap_eV": 4.5, "r2scan_rvv10_gap_without_spin_orbit_coupling_eV": 3.38, "spin_orbit_coupling_included": true, "bare_ionisation_energy_eV": 5.97, "bare_electron_affinity_eV": 1.47}, "film": {"formula": "ZnS", "space_group": "F-43m", "lattice_lengths_A": [5.37, 5.37, 5.37], "face": "(100)", "cells_in_the_ending": 2, "outer_planes_before_relaxing": "Zn, S₂ at 1.3 Å, Zn₂ at 2.7 Å", "on_the_relaxed_bare_face": "each element's outermost atom lies at a depth of 0.0 Å for Zn and 0.2 Å for S", "note": "The lattice lengths are the unstrained crystal's, and the bare levels the strained film's.", "hse06_gap_eV": 3.4, "r2scan_rvv10_gap_without_spin_orbit_coupling_eV": 2.7, "spin_orbit_coupling_included": true, "bare_ionisation_energy_eV": 6.38, "bare_electron_affinity_eV": 2.98}, "fit": "4 cells of ZnS(100) on 1 of La₄Ti₃O₁₂(10-14), with [010] along [1-210], in 59.9 Å² and 151 atoms; the film is strained by +3.3% and +0.5% in the plane and −2.3% along its normal", "values": {"valence_offset_eV": 1.5, "conduction_offset_eV": 0.41, "work_of_separation_J_per_m2": 1.03, "shortest_distance_across_A": 1.99, "interface_dipole_eV": 1.92, "alignment": "staggered (type II), with the lower conduction edge in La₄Ti₃O₁₂ and the higher valence edge in ZnS"}, "standard_errors": {}, "definitions": {"valence_offset_eV": "The film's valence edge less the substrate's.", "conduction_offset_eV": "The film's conduction edge less the substrate's.", "work_of_separation_J_per_m2": "The energy to part the interface into two relaxed slabs, with the film still strained.", "shortest_distance_across_A": "The shortest distance between an atom of the substrate and one of the film.", "interface_dipole_eV": "How far joining raises the film's levels against the substrate's, from where a common vacuum level puts them."}, "search": ["the learned potential PET-MAD, with D3's dispersion, relaxed 64 placings of 4 pairs of endings, and has a work of separation of 1.05 J/m² for this one", "La₄Ti₃O₁₂ ends, before relaxing and in one cell of its face, in LaO, O at 0.6 Å, TiO at 1.0 Å, LaO at 1.5 Å (the cut goes through a plane of La₂O₃, and leaves it partly filled, with LaO)", "ZnS(100) is made neutral by a partly filled outer plane, and ends, before relaxing and in 2 cells of its face, in Zn, S₂ at 1.3 Å, Zn₂ at 2.7 Å"], "other_endings": ["in the same DFT with La₄Ti₃O₁₂ ending in O, LaO at 0.5 Å, TiO at 1.2 Å, LaO at 1.7 Å (the cut goes through a plane of La₂O₂, and leaves it partly filled, with LaO), which ranks 0.10 J/m² behind: valence offset +1.67 eV, conduction offset +0.58 eV, dipole +1.18 eV and work of separation 0.89 J/m², with a bare ionisation energy of 6.87 eV for La₄Ti₃O₁₂ and Zn–O nearest across (its joined cell's furthest atom, of Zn, moved 0.92 Å)", "in the same DFT with ZnS ending in S, Zn₂ at 1.3 Å, S₂ at 2.7 Å, which ranks 0.12 J/m² behind: valence offset +0.61 eV, conduction offset −0.48 eV, dipole +2.69 eV and work of separation 1.21 J/m², with a bare ionisation energy of 8.05 eV for ZnS and Zn–O nearest across (its joined cell's furthest atom, of Zn, moved 1.83 Å; less sure, for a rearranged joined cell and a rearranged bare slab)"], "bonding": "shortest distance across 1.99 Å (Zn–O, the film's atom first); contacts within 1.17 times their covalent radii and 0.7 Å of both atoms' shortest: Zn–O 6.7 per nm² at 1.99–2.10 Å, S–Ti 1.7 per nm² at 2.63 Å, S–La 5.0 per nm² at 2.87–3.62 Å", "structure": {"cell_A": [[5.55, 0.0, 0.0], [0.0, 10.8, 0.0], [0.0, 0.0, 51.2]], "symbols": "La O O Ti O O La O O Ti O O La O O Ti O La O O La O Ti O O La O O Ti O O La O O Ti O La O O La O Ti O O La O O Ti O O La O O Ti O La O O La O Ti O O La O O Ti O O La O O Ti O La O O La O Ti O O La O O Ti O O La O O Ti O O La Zn S S Zn Zn S S Zn Zn S S Zn Zn S S Zn Zn S S Zn Zn S S Zn Zn S S Zn Zn S S Zn Zn S S Zn Zn S S Zn Zn S S Zn Zn S S Zn Zn S S Zn Zn S S Zn", "substrate_atoms": 95, "positions_from_the_learned_potential_A": [[5.2, 3.06, 7.39], [5.12, 5.25, 6.9], [4.41, 0.73, 7.92], [5.39, 6.6, 8.08], [1.58, 10.66, 8.22], [5.28, 8.52, 8.04], [2.61, 8.47, 8.75], [1.39, 6.42, 8.95], [1.19, 3.18, 8.92], [5.47, 10.43, 8.92], [4.17, 6.46, 9.39], [4.1, 3.35, 9.34], [2.75, 1.23, 9.77], [0.04, 1.12, 10.22], [3.86, 9.8, 10.16], [0.08, 3.11, 10.5], [1.11, 9.56, 10.6], [2.77, 5.04, 10.73], [2.55, 7.53, 11.12], [0.35, 4.85, 11.13], [0.01, 7.34, 11.32], [1.74, 2.7, 11.5], [2.74, 9.2, 11.85], [4.41, 2.78, 12.01], [2.99, 0.45, 12.3], [5.54, 0.2, 12.44], [4.38, 8.87, 12.77], [4.01, 6.05, 12.81], [2.77, 2.25, 13.05], [1.54, 9.25, 13.28], [1.17, 6.42, 13.32], [5.55, 4.16, 13.63], [2.45, 4.06, 13.69], [1.23, 1.69, 14.11], [2.77, 6.06, 14.21], [4.0, 2.02, 14.55], [0.0, 7.91, 14.84], [5.18, 10.45, 14.91], [3.14, 7.69, 15.05], [2.77, 10.23, 15.12], [4.32, 5.33, 15.41], [5.55, 1.28, 15.75], [1.55, 5.66, 15.85], [0.32, 3.28, 16.27], [2.77, 3.18, 16.33], [1.6, 0.92, 16.64], [1.24, 8.9, 16.68], [0.0, 5.1, 16.91], [4.31, 1.3, 17.15], [3.95, 9.27, 17.19], [2.77, 7.01, 17.49], [5.23, 6.92, 17.56], [4.0, 4.54, 17.98], [0.0, 8.91, 18.08], [1.23, 4.87, 18.42], [2.77, 10.76, 18.71], [2.41, 2.5, 18.78], [0.37, 10.54, 18.92], [0.0, 2.28, 18.99], [1.55, 8.18, 19.28], [2.77, 4.13, 19.62], [4.32, 8.51, 19.72], [3.1, 6.13, 20.14], [0.0, 6.04, 20.2], [4.38, 3.77, 20.5], [4.01, 0.95, 20.55], [2.77, 7.95, 20.78], [1.57, 4.19, 21.07], [1.22, 1.35, 20.95], [5.5, 9.94, 21.38], [2.41, 9.77, 21.47], [1.32, 7.26, 21.89], [2.72, 0.98, 21.97], [4.08, 7.8, 22.18], [0.01, 2.81, 22.49], [5.1, 5.3, 22.73], [3.16, 2.63, 22.87], [2.71, 5.16, 23.27], [4.03, 0.19, 23.35], [5.48, 7.03, 23.33], [1.3, 0.73, 23.43], [0.3, 9.06, 23.73], [2.74, 8.92, 23.96], [1.36, 6.83, 24.52], [1.14, 3.62, 24.5], [5.54, 10.66, 24.8], [4.11, 6.95, 24.63], [3.76, 4.03, 25.63], [2.76, 1.74, 25.13], [5.16, 1.7, 25.39], [4.27, 9.63, 25.82], [5.54, 3.65, 25.93], [1.58, 10.39, 25.77], [0.71, 5.22, 26.56], [5.49, 7.41, 26.44], [2.61, 7.27, 44.3], [1.1, 8.75, 44.13], [4.12, 0.39, 44.13], [5.38, 7.27, 42.78], [2.61, 9.98, 42.77], [3.99, 8.61, 41.45], [1.23, 0.54, 41.45], [2.61, 7.28, 40.12], [5.38, 9.98, 40.15], [1.22, 8.63, 38.83], [4.0, 0.53, 38.83], [5.38, 1.88, 37.52], [2.61, 9.98, 37.52], [4.0, 8.63, 36.21], [1.22, 0.53, 36.21], [2.61, 7.28, 34.9], [5.38, 9.98, 34.9], [1.22, 8.63, 33.59], [4.0, 0.53, 33.59], [5.35, 1.91, 32.28], [2.61, 9.98, 32.29], [4.05, 8.66, 30.99], [1.2, 0.55, 31.02], [2.61, 1.78, 29.68], [5.36, 10.1, 29.64], [1.39, 8.72, 28.52], [4.08, 0.72, 28.33], [2.82, 10.0, 27.29], [2.61, 1.87, 44.3], [1.1, 3.35, 44.13], [4.12, 5.79, 44.13], [5.38, 1.87, 42.78], [2.61, 4.57, 42.77], [3.99, 3.21, 41.45], [1.23, 5.94, 41.45], [2.61, 1.88, 40.12], [5.38, 4.58, 40.15], [1.22, 3.23, 38.83], [4.0, 5.93, 38.83], [5.38, 7.28, 37.52], [2.61, 4.58, 37.52], [4.0, 3.23, 36.21], [1.22, 5.93, 36.21], [2.61, 1.88, 34.9], [5.38, 4.58, 34.9], [1.22, 3.23, 33.59], [4.0, 5.93, 33.59], [5.4, 7.26, 32.28], [2.62, 4.57, 32.27], [3.98, 3.23, 30.92], [1.17, 5.85, 30.95], [2.62, 7.27, 29.83], [5.41, 4.48, 29.54], [1.21, 3.0, 28.15], [3.92, 5.97, 28.43], [2.54, 4.7, 27.18]], "relaxed_positions_A": [[5.2, 3.06, 7.39], [5.12, 5.25, 6.9], [4.41, 0.73, 7.92], [5.39, 6.6, 8.08], [1.58, 10.66, 8.22], [5.28, 8.52, 8.04], [2.61, 8.47, 8.75], [1.39, 6.42, 8.95], [1.19, 3.18, 8.92], [5.47, 10.43, 8.92], [4.17, 6.46, 9.39], [4.1, 3.35, 9.34], [2.75, 1.23, 9.77], [0.04, 1.12, 10.22], [3.86, 9.8, 10.16], [0.08, 3.11, 10.5], [1.11, 9.56, 10.6], [2.77, 5.04, 10.73], [2.55, 7.53, 11.12], [0.35, 4.85, 11.13], [0.01, 7.34, 11.32], [1.74, 2.7, 11.5], [2.74, 9.2, 11.85], [4.41, 2.78, 12.01], [2.99, 0.45, 12.3], [5.54, 0.2, 12.44], [4.38, 8.87, 12.77], [4.01, 6.05, 12.81], [2.77, 2.25, 13.05], [1.54, 9.25, 13.28], [1.17, 6.42, 13.32], [5.55, 4.16, 13.63], [2.45, 4.06, 13.69], [1.23, 1.69, 14.11], [2.77, 6.06, 14.21], [4.0, 2.02, 14.55], [0.0, 7.91, 14.84], [5.18, 10.45, 14.91], [3.14, 7.69, 15.05], [2.77, 10.23, 15.12], [4.32, 5.33, 15.41], [5.55, 1.28, 15.75], [1.55, 5.66, 15.85], [0.32, 3.28, 16.27], [2.77, 3.18, 16.33], [1.6, 0.92, 16.64], [1.24, 8.9, 16.68], [0.0, 5.1, 16.91], [4.31, 1.3, 17.15], [3.95, 9.27, 17.19], [2.77, 7.01, 17.49], [5.23, 6.92, 17.56], [4.0, 4.54, 17.98], [0.0, 8.91, 18.08], [1.23, 4.87, 18.42], [2.77, 10.76, 18.71], [2.41, 2.5, 18.78], [0.37, 10.54, 18.92], [0.0, 2.28, 18.99], [1.55, 8.18, 19.28], [2.77, 4.13, 19.62], [4.32, 8.51, 19.72], [3.1, 6.13, 20.14], [0.0, 6.04, 20.2], [4.38, 3.77, 20.5], [4.01, 0.95, 20.55], [2.77, 7.95, 20.78], [1.57, 4.2, 21.07], [1.22, 1.36, 20.96], [5.5, 9.92, 21.38], [2.41, 9.77, 21.46], [1.33, 7.25, 21.9], [2.73, 0.99, 21.96], [4.08, 7.8, 22.18], [0.01, 2.79, 22.5], [5.09, 5.3, 22.74], [3.16, 2.63, 22.87], [2.69, 5.17, 23.2], [4.05, 0.19, 23.35], [5.47, 7.02, 23.35], [1.31, 0.72, 23.43], [0.3, 9.06, 23.74], [2.73, 8.93, 23.97], [1.35, 6.83, 24.54], [1.15, 3.64, 24.49], [5.54, 10.66, 24.8], [4.11, 6.97, 24.64], [3.77, 4.02, 25.66], [2.75, 1.74, 25.13], [5.18, 1.71, 25.38], [4.28, 9.65, 25.83], [5.54, 3.64, 25.93], [1.58, 10.4, 25.77], [0.7, 5.21, 26.58], [5.49, 7.4, 26.44], [2.61, 7.27, 44.33], [1.1, 8.75, 44.15], [4.12, 0.39, 44.15], [5.38, 7.27, 42.8], [2.61, 9.97, 42.79], [3.99, 8.61, 41.47], [1.23, 0.54, 41.47], [2.61, 7.27, 40.14], [5.39, 9.97, 40.17], [1.22, 8.62, 38.85], [4.0, 0.52, 38.85], [5.39, 1.87, 37.54], [2.61, 9.97, 37.54], [4.0, 8.62, 36.23], [1.22, 0.52, 36.23], [2.61, 7.27, 34.92], [5.39, 9.97, 34.92], [1.22, 8.62, 33.61], [4.0, 0.52, 33.61], [5.36, 1.9, 32.3], [2.62, 9.97, 32.3], [4.06, 8.66, 31.01], [1.21, 0.55, 31.04], [2.62, 1.77, 29.69], [5.37, 10.1, 29.65], [1.4, 8.71, 28.53], [4.09, 0.72, 28.33], [2.81, 10.01, 27.29], [2.61, 1.87, 44.33], [1.1, 3.35, 44.15], [4.12, 5.79, 44.15], [5.38, 1.87, 42.8], [2.61, 4.57, 42.79], [3.99, 3.21, 41.47], [1.23, 5.94, 41.47], [2.61, 1.87, 40.14], [5.39, 4.57, 40.17], [1.22, 3.22, 38.85], [4.0, 5.92, 38.85], [5.39, 7.27, 37.54], [2.61, 4.57, 37.54], [4.0, 3.22, 36.23], [1.22, 5.92, 36.23], [2.61, 1.87, 34.92], [5.39, 4.57, 34.92], [1.22, 3.22, 33.61], [4.0, 5.92, 33.61], [5.4, 7.26, 32.3], [2.62, 4.56, 32.29], [3.99, 3.23, 30.95], [1.17, 5.85, 30.97], [2.62, 7.26, 29.85], [5.42, 4.47, 29.54], [1.21, 2.98, 28.16], [3.91, 5.95, 28.44], [2.53, 4.68, 27.19]], "largest_force_eV_per_A": 0.074}, "notes_on_the_results": {"warnings": ["La₄Ti₃O₁₂'s bare levels, and so the dipole, are those of its partly filled plane, and may be far from a real surface's. So may the line-up, where the crystals hardly bond.", "ZnS's bare levels, and so the dipole, are those of its partly filled plane, and may be far from a real surface's. So may the line-up, where the crystals hardly bond.", "Alone, the slab of La₄Ti₃O₁₂ has rearranged, moving an atom of Ti by 1.4 Å. Its bare levels are that slab's, and the work is measured against it."]}, "run_times": ["structure search with the learned potential PET-MAD and D3 (151 atoms): 504 s on 16 vCPUs (Intel Xeon).", "r²SCAN+rVV10 potentials and edges of a bulk crystal in our DFT code, 2 runs (2 to 19 atoms): 4 to 8 s each on 16 vCPUs (AMD EPYC).", "HSE06 band edges of a bulk crystal in our DFT code (19 atoms): 15 s on 60 vCPUs (AMD EPYC).", "HSE06 band edges of a bulk crystal in our DFT code (2 atoms): 9 s on 16 vCPUs (Intel Xeon).", "r²SCAN+rVV10 relaxation of a slab in our DFT code, 7 runs (56 to 151 atoms): 37 to 873 s each on 16 vCPUs (AMD EPYC, Intel Xeon).", "r²SCAN+rVV10 single point of a slab in our DFT code, 7 runs (56 to 151 atoms): 26 to 489 s each on 16 vCPUs (AMD EPYC, Intel Xeon)."]}